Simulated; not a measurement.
{"formula": "Sr3Au4", "space_group": "R-3", "property": "orbital make-up of the electronic states", "method": {"name": "r²SCAN, with Löwdin's projections of the states", "program": "our DFT code", "known_error": "In our tests on 61 crystals, our DFT code and VASP agreed within 0.05 eV on a centre and 1 point on a share nine times in ten, but another choice of orbitals often changes a share by 10 to 60% of itself, and typically moves a centre by 0.1 eV, or by 0.3 for an early metal's d and 0.7 for a metal's p."}, "notes": ["Our DFT code projects the states on free atoms' orbitals, made orthogonal by Löwdin's method, and our own script averages over energy, so counts and shares are approximate.", "A shell's centre is the mean energy of the middle 80% of its filled states, over all its element's atoms, and its marks are the means around their 10% and 90% points. Its count includes its share of the bonds, so a formally empty shell has one too.", "Energies are from the Fermi level, and states are counted down to −12 eV. A shell may have gaps between its marks, so its centre is a mean and needn't be a level. Weight in a distant band can pull a mark far out, and the centre too.", "Densities of states are of both spins, and are converged to about 5%, except beside narrow peaks and in dips. Those at the Fermi level are averaged over about 0.1 eV, so beside a steep edge they take in its tail.", "The empty d shell of Sr is projected on for the shares, and not for the counts.", "The d shell of Sr is wide enough to take in part of the neighbours' states, so its weight at the Fermi level can be too high.", "These states are calculated without spin–orbit coupling, which would split Au 5d."], "caution": "Some of these results are doubtful; see the notes after them.", "values": {"filled_shells": {"Au 5d": {"electrons_per_atom": 9.9, "centre_eV": -4.61, "lower_mark_eV": -5.3, "upper_mark_eV": -3.8}}, "states_at_the_fermi_level_per_eV_per_atom": 0.41, "mean_states_per_eV_per_atom_in_ranges_from_the_fermi_level": {"−1.5 to 0 eV": 0.23, "−0.3 to 0 eV": 0.34, "0 to 0.3 eV": 0.49, "0 to 1.5 eV": 0.61}, "shares_at_the_fermi_level_percent": {"Sr 4d": 50, "Au 5d": 5, "the rest": 45}, "states_at_the_fermi_level_per_eV_per_atom_of_its_element": {"Sr 4d": 0.49, "Au 5d": 0.034}}, "structure": {"cell": {"a": 14.413, "c": 6.269}, "sites": [["Sr", "18f", 0.045, 0.2075, 0.2396], ["Au", "3a", 0, 0, 0], ["Au", "3b", 0, 0, 0.5], ["Au", "18f", 0.052, 0.4428, 0.391]], "relaxed_in": "r²SCAN", "starting_structure": "a guess, made by putting other elements into another crystal's structure, and relaxing or resizing it with learned potentials"}, "ground_state": {"method": "r²SCAN", "program": "our DFT code", "energy_above_hull_meV_per_atom": 21, "magnetic_order": "none"}, "notes_on_the_results": {"notes": ["Within 1.5 eV of the Fermi level the density of states, per eV and atom and averaged over about 0.1 eV, is highest (0.78) at +1.15 eV. Within 1.5 eV of the Fermi level it is lowest (0.15) at −1.45 eV.", "The rest of the states lies in shells that aren't named, such as most elements' outer s, or in no orbital, as between the atoms. At the Fermi level it is so large that the named shells are a poor description. Most metals' empty p shells aren't projected on, so their neighbours' counts and shares take in part of that weight.", "The remaining notes are on the crystal's structure and ground state.", "The crystal lies 21 meV per atom above another structure of this formula, one built by analogy with a form of Sr₃Si₄, in space group Immm."]}, "run_times": {"this_property": ["Our DFT code, r²SCAN single point with density of states, 2 runs (14 atoms, 7×7×7 k-mesh, 12×12×12 k-mesh for the density of states): 99 s to 1.9 min each on 16 vCPUs (Intel Xeon).", "Of these, the runs added for the analysis of the shells (methods run: r²SCAN) used 26 vCPU-minutes.", "Of these, the runs added for the analysis of the Fermi level (methods run: r²SCAN) used 31 vCPU-minutes.", "A calculation may also rest on runs that weren't added for it."]}}